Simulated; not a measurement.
{"film": "amorphous InGaZnO₄ of low density (5.53 g/cm³)", "defect": "one added Cl", "method": "Plane-wave PAW DFT in our DFT code, at the one k-point (¼, ¼, ¼) and at the film's own fixed lattice. r²SCAN found the structures, with the middle of a smooth cutoff at 330 eV in the searches and then at 540 eV. HSE06, DD-PBE0 and HISS are single points at those structures, at 510 eV. DD-PBE0 has 1/ε∞ = 0.292 of exact exchange, by the film's calculated ε∞, and HISS is a double range-separated hybrid. An even number of electrons was relaxed without spin, and then tested for a lower magnetic state in r²SCAN, but not in the hybrids. \"HSE06, relaxed\" is no single point, but has each structure converged again in HSE06. At each charge DFT relaxed starting structures about the site. Where a first round of those gave a form of the wanted sort, with an even number of electrons, a learned potential proposed more. The lowest form of that sort was taken, which needn't be the lowest in the cell. Where hops were searched, it then settled, step by step, into any lower minimum that it reaches with its charge kept, either over less than 0.2 eV or, if that minimum is no hop away, by a way no higher than its lowest hop. The film wasn't annealed about it. Only the ion Cl⁻ was searched, between the film's atoms or in the place of an O that it pushes out. The first starts lay within about 3.5 Å of the chosen O, and were followed wherever they relaxed to. A hop moves the defect by over 1.5 Å, or changes which anions are bonded to each other. It keeps its charge all the way, and in r²SCAN has a barrier back of at least 0.15 eV. Ways on which the charge leaves for a band weren't aimed at, and don't count. A move of under 2.5 Å counts only if the ion both loses a metal and gains one. Changing places with an O was hardly searched. A hop may only cross the void that it's in, and leaving that can take several times as much, so the lowest doesn't show how mobile it is. A hop's barrier is r²SCAN's highest saddle over the start, with no zero-point energy or correction for images. Where it has several, those within 0.1 eV of that one were tested too, and some lower ones, as where its prefactor is large. Its rate adds the waiting time over any of them that lengthens the wait by a quarter or more in some method. An untested one may still be the slowest. A rate is along that one way, and counts no time in any minimum but the start. A hop's end may fall further. A single hop may be undone, so these aren't the activation energies of diffusion. Rates are from harmonic transition-state theory with quantum modes and no thermal expansion, times Skodje and Truhlar's tunnelling factor for a parabolic barrier. A prefactor is one saddle's rate divided by exp(−barrier/kT), so it includes the zero-point energy, which the barrier leaves out. Every method's rate has r²SCAN's prefactor, in which any other mode within 15 cm⁻¹ of zero counts as 15. A hop is a site's lowest of its sort in r²SCAN, even where the defect would sooner ionise. A site has no value where none of that sort was converged, and may have none where its search suggests a lower one, so those that have one needn't be typical. Nor has it one in a method in which the hop is shallow, with a filled level at its start or a counted saddle over the conduction edge or within 0.3 eV of it. Of a site's hops that end with the same sort of bonds among anions, only the lowest counts, and none does where a lower way was left unjoined. Two sites that lead to one form and hop count once. Each quantity is over the sites that have it in all the methods shown, if there are at least four, and a method that lacks over a fifth of its sites isn't shown. Any groups are by the metals about the defect's anion at the start.", "film's_making": "The film is modelled by 8 cubic, periodic and stoichiometric cells of 168 atoms, with no surface and no hydrogen of their own. A learned potential cooled each from a melt, at 10 K/ps from 1,900 to 700 K, in a swollen box that it then released, which left it less dense, with wider voids. r²SCAN relaxed the cells to zero pressure, though a cube keeps a shear stress of about 1 GPa, and aged them: it put a vacancy (neutral, and +2) or a proton at each O, or a hydride beside each metal atom, relaxed, undid that and relaxed again, and kept any form that was over 0.04 eV lower with no O–O or metal–metal bond. A wider search can still find lower ones. A sputtered or ALD film isn't made so, and its structure may differ.", "known_errors": {"hops": "At 14 sites of seven such defects in two compositions, r²SCAN's search was repeated with about twice the starts and paths. Two, of F and Cl in an O's place, found lower starts and hadn't ended. Of the others' 14 lowest barriers, eight stayed within 0.05 eV, and six fell, by 3 to 23%, so a lower hop is often missed. Converged again in cells four times as large, in r²SCAN at the lower cutoff, 13 barriers moved by 0.06 eV (root mean square; 4% of their mean), and one of them by about 20%. Another, which moves 26 atoms, didn't converge there. At the same structures, 94 r²SCAN barriers, none of them O₂'s, differed in VASP by 0.05 eV (root mean square; 4% of their mean), and the oxide ion's by 9%. Against the RPA at the same structures, 131 barriers of F, Cl, N₂ and the oxide ion differed by 8% in r²SCAN, 4% in HSE06, 5% in DD-PBE0 and 14% in HISS (root mean squares, over their mean of 1.3 eV). These defects' prefactors weren't tested, and nor was the harmonic approximation."}, "lab_check": {"hops": "We know of no measured barrier or rate that is surely this defect's, so these values are unchecked."}, "density_g/cm³": 5.53, "sites": "8 in 8 cells, each an O that was chosen at random, apart from its cell's others", "sites_at_which_a_hop_was_found,_by_charge": {"−1": 8}, "the barrier of the lowest hop found at charge −1 (Cl moves to another place), in eV": {"sites": 8, "mean": {"r²SCAN": 1.01, "HSE06": 1.05, "DD-PBE0": 1.06, "HISS": 1.11, "HSE06, relaxed": 1.05}, "standard_deviation": {"r²SCAN": 0.4, "HSE06": 0.38, "DD-PBE0": 0.37, "HISS": 0.34, "HSE06, relaxed": 0.38}, "least": {"r²SCAN": 0.48, "HSE06": 0.48, "DD-PBE0": 0.51, "HISS": 0.57, "HSE06, relaxed": 0.48}, "most": {"r²SCAN": 1.5, "HSE06": 1.47, "DD-PBE0": 1.47, "HISS": 1.42, "HSE06, relaxed": 1.44}}, "log10 of the rate per second of the lowest hop found at charge −1 (Cl moves to another place), at 100 °C": {"sites": 8, "mean": {"r²SCAN": -0.4, "HSE06": -0.9, "DD-PBE0": -1.1, "HISS": -1.7, "HSE06, relaxed": -0.9}, "standard_deviation": {"r²SCAN": 5.4, "HSE06": 5.1, "DD-PBE0": 4.9, "HISS": 4.5, "HSE06, relaxed": 5.1}}, "log10 of the rate per second of the lowest hop found at charge −1 (Cl moves to another place), at 250 °C": {"sites": 8, "mean": {"r²SCAN": 3.5, "HSE06": 3.2, "DD-PBE0": 3.0, "HISS": 2.6, "HSE06, relaxed": 3.2}, "standard_deviation": {"r²SCAN": 3.8, "HSE06": 3.6, "DD-PBE0": 3.5, "HISS": 3.2, "HSE06, relaxed": 3.6}}, "log10 of the rate per second of the lowest hop found at charge −1 (Cl moves to another place), at 400 °C": {"sites": 8, "mean": {"r²SCAN": 5.7, "HSE06": 5.4, "DD-PBE0": 5.3, "HISS": 5.0, "HSE06, relaxed": 5.4}, "standard_deviation": {"r²SCAN": 3.0, "HSE06": 2.8, "DD-PBE0": 2.7, "HISS": 2.5, "HSE06, relaxed": 2.8}}}